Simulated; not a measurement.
{"series": "Thermal ALD on W(110) with CH3OH", "what_changes": "the metal's precursor", "about": "These values are gathered from the members' own records, and the series may have further members that aren't given here. A pair of members is compared in the methods that have both. The methods disagree on it if two put it in opposite orders, each by more than any stated margin, and it's otherwise too close to tell if one is within that margin. Signs are counted likewise. A percentage is null where the mean size is within the margin. Agreement between methods doesn't show that they're right.", "quantities": [{"quantity": "the lowest temperature at which one dose of the precursor by itself leaves a C atom a nm² in broken ligands, in K", "methods_and_checks": ["Our own mean-field simulations of thermal ALD on one face of the film, every 25 °C from 50 to 650 °C, with rate constants from plane-wave DFT: rev-vdW-DF2's structures and vibrations, and each functional's single points. Doses are 10 Pa of the precursor for 2 s and 100 Pa of each co-reactant for 10 s. optB88-vdW is close kin to rev-vdW-DF2, and RPBE has no dispersion, which can give a molecule a false barrier to landing. The model has only the film's own surface and buries free carbon only where a quantity says so, so it can miss the decomposition that ends a real window. It assumes that by-products never return, so that an uphill cycle can run, that a dose of Si or B limits itself, and that just one layer of a compound film can react in a cycle, and mixes freely. It also assumes that H and a co-reactant's own species don't crowd the precursor's, though in DFT's layers they do. Many windows rest on that, so a note gives rev-vdW-DF2's value with shared crowding where it differs. Each cycle has its own list of steps, whose choice can change a carbon-bearing precursor's growth hundreds of times, and decide whether there is any. A full layer can jam, since a step's products need their whole size in it, which can give a false lack of growth. Growth can be very sensitive to those sizes: making one residue 7% smaller cut one cycle's a hundredfold, and giving fragments that differ only in H their own sizes, in place of one, moved some onsets by over 200 K, in several functionals alike. Growth counts as the film's where it's near its composition, the precursor doesn't go on depositing with its residues, and no one foreign solid stays favoured, with over one atom a nm² of its foreign elements on the face, through all the doses (in unlimited growth, the precursor's) of the last cycle, or of most of the last ones where they swing. One usually is after some dose, so a real film may be impure. Growth doesn't count as self-limited where a longer dose of the precursor, or of a co-reactant with Al or Zn, was found to raise the deposit steeply, to several layers. All four functionals put every checked deposition from a halide, a carbonyl or RuO4 too far uphill, by about half of its enthalpy's mean size, so a lack of growth, or etching, may be false even where they agree. This model missed our pass mark against published processes (70% of each outcome right, and temperatures within 50 K, better than guessing their median and 75% in order). So did an earlier version, whose cases guided its changes. It ran at its own doses, on flat faces, and is fitted to no case, but wasn't built blind to any. Growth counted, self-limited or not, at any temperature that the paper tried, unless one foreign solid stayed favoured. The figures are rev-vdW-DF2's. Its new cases are too few for a pass. Of 6 processes that grew the metal, it grew it in 3, but all of those are just old cases with one more dose. In 6 that grew an oxide or a nitride, it grew no metal, but nothing else either. For 7 precursors, its temperatures of decomposition were a mean 219 K from the published ones (42% of the absolute temperature; +162 K with its sign), or 120 K (23%; +40 K) if their carbon can become graphite, against 85 K for guessing their median. Many of the published ones are only upper bounds, and one is disputed. On the old cases, which are no test of the changes, it grew the metal in 19 of the 24 that did (RPBE in 4, and rev-vdW-DF2 in 2 if every adsorbate crowds every other), and wrongly in 3 of the 11 that didn't. It was off by 78 K (16%; +58 K) in 18 lowest reported temperatures of growth, against 47 K for guessing, and by 267 K (50%; +255 K) in 8 of decomposition, or 126 K (24%; +37 K) with graphite, against 86 K. Temperatures outside 50 to 650 °C count as those ends, and without graphite 9 of the 15 precursors didn't decompose below 650 °C. Most of the processes that grew the metal burn the ligands of Ru, Rh or Ir, and none confirms the model's growth from a chloride, or of a silicide or an aluminide. The model also missed our pass mark on published processes for Co, Cu, Ni, Pt, W and four nitrides, with no silicide or aluminide among them. They were listed beforehand, but the model was then changed after runs on closely related cycles, and a few weren't calculated. In rev-vdW-DF2 it grew the metal in 13 of 15 that did (7 if every adsorbate crowds every other, and 4 in RPBE), though two of those were only a Cu precursor's own decomposition. The count stayed at 13 until more of nitrogen's steps were added, which made it 14, but that came after these results had been seen, so the gain is no test. It grew the metal in just 2 of 12 more that had been set aside as poorer tests. It grew a conducting nitride in 2 of 10 that did, and only from 450 °C. Of 28 that gave an oxide, another nitride or nothing, it wrongly grew the conductor in 11 (4 with that crowding), and nothing in 14. With O₂ or O₃ as the only co-reactant, all 12 processes of Co, Cu, Ni and W really gave oxides, but it gave the metal in 7. It was off by a mean 122 K (23% of the absolute temperature; +89 K with its sign) in 11 lowest reported temperatures of growth, most of all on the nitrides, against 79 K for guessing their median. In 11 temperatures of decomposition, many only bounds and none on Cu or Ni, it was off by 264 K (51%; +264 K), or 135 K (26%; +84 K) with graphite, against 66 K. Those figures count as 650 °C the 2 that didn't grow below that, and the 7 that didn't decompose (1 with graphite)."], "members": [{"member": "W((CH3)3CN)2(N(CH3)2)2", "note": "Perhaps lower in rev-vdW-DF2, r²SCAN+rVV10, optB88-vdW and RPBE. The precursor's carbon has no sink in the model's main runs, so any that stays shuts the face, and limits the growth by assumption. A lack of deposition by the precursor alone, or a window's upper end, is therefore no sign that it's stable. In the other limit, if its carbon can also become graphite with no barrier, which may be too easy, the precursor alone first goes on depositing at 450 °C in rev-vdW-DF2. Only bare C atoms and chains become graphite, so any other fragments can jam the face, and delay that by over 100 K.", "rev-vdW-DF2": 323.0, "r²SCAN+rVV10": 323.0, "optB88-vdW": 323.0, "RPBE": 323.0}, {"member": "W(C6H6)2", "note": "None up to 923 K in RPBE. Perhaps lower in rev-vdW-DF2, r²SCAN+rVV10 and optB88-vdW. The precursor's carbon has no sink in the model's main runs, so any that stays shuts the face, and limits the growth by assumption. A lack of deposition by the precursor alone, or a window's upper end, is therefore no sign that it's stable. In the other limit, if its carbon can also become graphite with no barrier, which may be too easy, the precursor alone first goes on depositing at 200 °C in rev-vdW-DF2. Only bare C atoms and chains become graphite, so any other fragments can jam the face, and delay that by over 100 K.", "rev-vdW-DF2": 323.0, "r²SCAN+rVV10": 323.0, "optB88-vdW": 323.0}, {"member": "W(CH3)6", "note": "None up to 923 K in RPBE. Perhaps lower in rev-vdW-DF2, r²SCAN+rVV10 and optB88-vdW. The precursor's carbon has no sink in the model's main runs, so any that stays shuts the face, and limits the growth by assumption. A lack of deposition by the precursor alone, or a window's upper end, is therefore no sign that it's stable. In the other limit, if its carbon can also become graphite with no barrier, which may be too easy, the precursor alone first goes on depositing at 100 °C in rev-vdW-DF2. Only bare C atoms and chains become graphite, so any other fragments can jam the face, and delay that by over 100 K.", "rev-vdW-DF2": 323.0, "r²SCAN+rVV10": 323.0, "optB88-vdW": 323.0}, {"member": "W(CO)6", "note": "None up to 923 K in RPBE. Perhaps lower in r²SCAN+rVV10 and optB88-vdW. The precursor's carbon has no sink in the model's main runs, so any that stays shuts the face, and limits the growth by assumption. A lack of deposition by the precursor alone, or a window's upper end, is therefore no sign that it's stable. In the other limit, if its carbon can also become graphite with no barrier, which may be too easy, the precursor alone still stops up to 650 °C in rev-vdW-DF2. Other residues, or fragments that don't reach bare C, can still shut the face, so that is no sign of stability either. Near or below the simulated amounts of O*, DFT's layers rebuild the face or react, so their saturation is unsure, and a real face may go on reacting.", "rev-vdW-DF2": 548.0, "r²SCAN+rVV10": 323.0, "optB88-vdW": 323.0}, {"member": "WH2Cp2", "note": "Perhaps lower in rev-vdW-DF2, r²SCAN+rVV10, optB88-vdW and RPBE. As the precursor lands, a ligand already lets go of much of its hold on the metal, so its binding includes that, and its first barriers aren't those of the whole molecule. Whether a search finds such a form is partly chance, and can make similar precursors' binding differ by over 2 eV. The precursor's carbon has no sink in the model's main runs, so any that stays shuts the face, and limits the growth by assumption. A lack of deposition by the precursor alone, or a window's upper end, is therefore no sign that it's stable. In the other limit, if its carbon can also become graphite with no barrier, which may be too easy, the precursor alone first goes on depositing at 150 °C in rev-vdW-DF2. Only bare C atoms and chains become graphite, so any other fragments can jam the face, and delay that by over 100 K.", "rev-vdW-DF2": 323.0, "r²SCAN+rVV10": 323.0, "optB88-vdW": 323.0, "RPBE": 323.0}], "agreement": {"margin": 25.0, "all methods but RPBE": {"on_each_member's_sign": {"agree": 5, "disagree": 0}, "on_each_pair's_order": {"agree": 0, "disagree": 0, "too_close_to_tell": 10}}, "all methods": {"on_each_member's_sign": {"agree": 5, "disagree": 0}, "on_each_pair's_order": {"agree": 0, "disagree": 0, "too_close_to_tell": 10}}, "r²SCAN+rVV10 against rev-vdW-DF2": {"on_each_member's_sign": {"agree": 5, "disagree": 0}, "on_each_pair's_order": {"agree": 0, "disagree": 0, "too_close_to_tell": 10}, "mean_difference": -45.0, "mean_absolute_difference_as_percent_of_the_mean_size": 12.2, "mean_absolute_difference_in_changes_between_members_as_percent_of_their_mean_size": 100.0}, "optB88-vdW against rev-vdW-DF2": {"on_each_member's_sign": {"agree": 5, "disagree": 0}, "on_each_pair's_order": {"agree": 0, "disagree": 0, "too_close_to_tell": 10}, "mean_difference": -45.0, "mean_absolute_difference_as_percent_of_the_mean_size": 12.2, "mean_absolute_difference_in_changes_between_members_as_percent_of_their_mean_size": 100.0}, "RPBE against rev-vdW-DF2": {"on_each_member's_sign": {"agree": 2, "disagree": 0}, "on_each_pair's_order": {"agree": 0, "disagree": 0, "too_close_to_tell": 1}, "mean_difference": 0.0, "mean_absolute_difference_as_percent_of_the_mean_size": 0.0, "mean_absolute_difference_in_changes_between_members_as_percent_of_their_mean_size": null}}}, {"quantity": "the lowest temperature at which the precursor by itself goes on depositing if its carbon can also become graphite with no barrier, in K", "methods_and_checks": ["Our own mean-field simulations of thermal ALD on one face of the film, every 25 °C from 50 to 650 °C, with rate constants from plane-wave DFT: rev-vdW-DF2's structures and vibrations, and each functional's single points. Doses are 10 Pa of the precursor for 2 s and 100 Pa of each co-reactant for 10 s. optB88-vdW is close kin to rev-vdW-DF2, and RPBE has no dispersion, which can give a molecule a false barrier to landing. The model has only the film's own surface and buries free carbon only where a quantity says so, so it can miss the decomposition that ends a real window. It assumes that by-products never return, so that an uphill cycle can run, that a dose of Si or B limits itself, and that just one layer of a compound film can react in a cycle, and mixes freely. It also assumes that H and a co-reactant's own species don't crowd the precursor's, though in DFT's layers they do. Many windows rest on that, so a note gives rev-vdW-DF2's value with shared crowding where it differs. Each cycle has its own list of steps, whose choice can change a carbon-bearing precursor's growth hundreds of times, and decide whether there is any. A full layer can jam, since a step's products need their whole size in it, which can give a false lack of growth. Growth can be very sensitive to those sizes: making one residue 7% smaller cut one cycle's a hundredfold, and giving fragments that differ only in H their own sizes, in place of one, moved some onsets by over 200 K, in several functionals alike. Growth counts as the film's where it's near its composition, the precursor doesn't go on depositing with its residues, and no one foreign solid stays favoured, with over one atom a nm² of its foreign elements on the face, through all the doses (in unlimited growth, the precursor's) of the last cycle, or of most of the last ones where they swing. One usually is after some dose, so a real film may be impure. Growth doesn't count as self-limited where a longer dose of the precursor, or of a co-reactant with Al or Zn, was found to raise the deposit steeply, to several layers. All four functionals put every checked deposition from a halide, a carbonyl or RuO4 too far uphill, by about half of its enthalpy's mean size, so a lack of growth, or etching, may be false even where they agree. This model missed our pass mark against published processes (70% of each outcome right, and temperatures within 50 K, better than guessing their median and 75% in order). So did an earlier version, whose cases guided its changes. It ran at its own doses, on flat faces, and is fitted to no case, but wasn't built blind to any. Growth counted, self-limited or not, at any temperature that the paper tried, unless one foreign solid stayed favoured. The figures are rev-vdW-DF2's. Its new cases are too few for a pass. Of 6 processes that grew the metal, it grew it in 3, but all of those are just old cases with one more dose. In 6 that grew an oxide or a nitride, it grew no metal, but nothing else either. For 7 precursors, its temperatures of decomposition were a mean 219 K from the published ones (42% of the absolute temperature; +162 K with its sign), or 120 K (23%; +40 K) if their carbon can become graphite, against 85 K for guessing their median. Many of the published ones are only upper bounds, and one is disputed. On the old cases, which are no test of the changes, it grew the metal in 19 of the 24 that did (RPBE in 4, and rev-vdW-DF2 in 2 if every adsorbate crowds every other), and wrongly in 3 of the 11 that didn't. It was off by 78 K (16%; +58 K) in 18 lowest reported temperatures of growth, against 47 K for guessing, and by 267 K (50%; +255 K) in 8 of decomposition, or 126 K (24%; +37 K) with graphite, against 86 K. Temperatures outside 50 to 650 °C count as those ends, and without graphite 9 of the 15 precursors didn't decompose below 650 °C. Most of the processes that grew the metal burn the ligands of Ru, Rh or Ir, and none confirms the model's growth from a chloride, or of a silicide or an aluminide. The model also missed our pass mark on published processes for Co, Cu, Ni, Pt, W and four nitrides, with no silicide or aluminide among them. They were listed beforehand, but the model was then changed after runs on closely related cycles, and a few weren't calculated. In rev-vdW-DF2 it grew the metal in 13 of 15 that did (7 if every adsorbate crowds every other, and 4 in RPBE), though two of those were only a Cu precursor's own decomposition. The count stayed at 13 until more of nitrogen's steps were added, which made it 14, but that came after these results had been seen, so the gain is no test. It grew the metal in just 2 of 12 more that had been set aside as poorer tests. It grew a conducting nitride in 2 of 10 that did, and only from 450 °C. Of 28 that gave an oxide, another nitride or nothing, it wrongly grew the conductor in 11 (4 with that crowding), and nothing in 14. With O₂ or O₃ as the only co-reactant, all 12 processes of Co, Cu, Ni and W really gave oxides, but it gave the metal in 7. It was off by a mean 122 K (23% of the absolute temperature; +89 K with its sign) in 11 lowest reported temperatures of growth, most of all on the nitrides, against 79 K for guessing their median. In 11 temperatures of decomposition, many only bounds and none on Cu or Ni, it was off by 264 K (51%; +264 K), or 135 K (26%; +84 K) with graphite, against 66 K. Those figures count as 650 °C the 2 that didn't grow below that, and the 7 that didn't decompose (1 with graphite)."], "members": [{"member": "W((CH3)3CN)2(N(CH3)2)2", "note": "No temperature can be given in RPBE. The precursor's carbon has no sink in the model's main runs, so any that stays shuts the face, and limits the growth by assumption. A lack of deposition by the precursor alone, or a window's upper end, is therefore no sign that it's stable. In the other limit, if its carbon can also become graphite with no barrier, which may be too easy, the precursor alone first goes on depositing at 450 °C in rev-vdW-DF2. Only bare C atoms and chains become graphite, so any other fragments can jam the face, and delay that by over 100 K.", "rev-vdW-DF2": 723.0, "r²SCAN+rVV10": 798.0, "optB88-vdW": 723.0}, {"member": "W(C6H6)2", "note": "No temperature can be given in RPBE. The precursor's carbon has no sink in the model's main runs, so any that stays shuts the face, and limits the growth by assumption. A lack of deposition by the precursor alone, or a window's upper end, is therefore no sign that it's stable. In the other limit, if its carbon can also become graphite with no barrier, which may be too easy, the precursor alone first goes on depositing at 200 °C in rev-vdW-DF2. Only bare C atoms and chains become graphite, so any other fragments can jam the face, and delay that by over 100 K.", "rev-vdW-DF2": 473.0, "r²SCAN+rVV10": 498.0, "optB88-vdW": 423.0}, {"member": "W(CH3)6", "note": "No temperature can be given in RPBE. With shared crowding, 423 K. The precursor's carbon has no sink in the model's main runs, so any that stays shuts the face, and limits the growth by assumption. A lack of deposition by the precursor alone, or a window's upper end, is therefore no sign that it's stable. In the other limit, if its carbon can also become graphite with no barrier, which may be too easy, the precursor alone first goes on depositing at 100 °C in rev-vdW-DF2. Only bare C atoms and chains become graphite, so any other fragments can jam the face, and delay that by over 100 K.", "rev-vdW-DF2": 373.0, "r²SCAN+rVV10": 398.0, "optB88-vdW": 373.0}, {"member": "W(CO)6", "note": "No temperature can be given in rev-vdW-DF2, r²SCAN+rVV10, optB88-vdW and RPBE. The precursor's carbon has no sink in the model's main runs, so any that stays shuts the face, and limits the growth by assumption. A lack of deposition by the precursor alone, or a window's upper end, is therefore no sign that it's stable. In the other limit, if its carbon can also become graphite with no barrier, which may be too easy, the precursor alone still stops up to 650 °C in rev-vdW-DF2. Other residues, or fragments that don't reach bare C, can still shut the face, so that is no sign of stability either. Near or below the simulated amounts of O*, DFT's layers rebuild the face or react, so their saturation is unsure, and a real face may go on reacting."}, {"member": "WH2Cp2", "note": "With shared crowding, 448 K. As the precursor lands, a ligand already lets go of much of its hold on the metal, so its binding includes that, and its first barriers aren't those of the whole molecule. Whether a search finds such a form is partly chance, and can make similar precursors' binding differ by over 2 eV. The precursor's carbon has no sink in the model's main runs, so any that stays shuts the face, and limits the growth by assumption. A lack of deposition by the precursor alone, or a window's upper end, is therefore no sign that it's stable. In the other limit, if its carbon can also become graphite with no barrier, which may be too easy, the precursor alone first goes on depositing at 150 °C in rev-vdW-DF2. Only bare C atoms and chains become graphite, so any other fragments can jam the face, and delay that by over 100 K.", "rev-vdW-DF2": 423.0, "r²SCAN+rVV10": 448.0, "optB88-vdW": 423.0, "RPBE": 373.0}], "agreement": {"margin": 25.0, "all methods but RPBE": {"on_each_member's_sign": {"agree": 4, "disagree": 0}, "on_each_pair's_order": {"agree": 5, "disagree": 0, "too_close_to_tell": 1}}, "all methods": {"on_each_member's_sign": {"agree": 4, "disagree": 0}, "on_each_pair's_order": {"agree": 5, "disagree": 0, "too_close_to_tell": 1}}, "r²SCAN+rVV10 against rev-vdW-DF2": {"on_each_member's_sign": {"agree": 4, "disagree": 0}, "on_each_pair's_order": {"agree": 6, "disagree": 0}, "mean_difference": 37.5, "mean_absolute_difference_as_percent_of_the_mean_size": 7.5, "mean_absolute_difference_in_changes_between_members_as_percent_of_their_mean_size": 13.6}, "optB88-vdW against rev-vdW-DF2": {"on_each_member's_sign": {"agree": 4, "disagree": 0}, "on_each_pair's_order": {"agree": 5, "disagree": 0, "too_close_to_tell": 1}, "mean_difference": -12.5, "mean_absolute_difference_as_percent_of_the_mean_size": 2.5, "mean_absolute_difference_in_changes_between_members_as_percent_of_their_mean_size": 13.6}}}, {"quantity": "the width of the film's window of self-limited growth up to 400 °C, in K (25 for each temperature in it)", "methods_and_checks": ["Our own mean-field simulations of thermal ALD on one face of the film, every 25 °C from 50 to 650 °C, with rate constants from plane-wave DFT: rev-vdW-DF2's structures and vibrations, and each functional's single points. Doses are 10 Pa of the precursor for 2 s and 100 Pa of each co-reactant for 10 s. optB88-vdW is close kin to rev-vdW-DF2, and RPBE has no dispersion, which can give a molecule a false barrier to landing. The model has only the film's own surface and buries free carbon only where a quantity says so, so it can miss the decomposition that ends a real window. It assumes that by-products never return, so that an uphill cycle can run, that a dose of Si or B limits itself, and that just one layer of a compound film can react in a cycle, and mixes freely. It also assumes that H and a co-reactant's own species don't crowd the precursor's, though in DFT's layers they do. Many windows rest on that, so a note gives rev-vdW-DF2's value with shared crowding where it differs. Each cycle has its own list of steps, whose choice can change a carbon-bearing precursor's growth hundreds of times, and decide whether there is any. A full layer can jam, since a step's products need their whole size in it, which can give a false lack of growth. Growth can be very sensitive to those sizes: making one residue 7% smaller cut one cycle's a hundredfold, and giving fragments that differ only in H their own sizes, in place of one, moved some onsets by over 200 K, in several functionals alike. Growth counts as the film's where it's near its composition, the precursor doesn't go on depositing with its residues, and no one foreign solid stays favoured, with over one atom a nm² of its foreign elements on the face, through all the doses (in unlimited growth, the precursor's) of the last cycle, or of most of the last ones where they swing. One usually is after some dose, so a real film may be impure. Growth doesn't count as self-limited where a longer dose of the precursor, or of a co-reactant with Al or Zn, was found to raise the deposit steeply, to several layers. All four functionals put every checked deposition from a halide, a carbonyl or RuO4 too far uphill, by about half of its enthalpy's mean size, so a lack of growth, or etching, may be false even where they agree. This model missed our pass mark against published processes (70% of each outcome right, and temperatures within 50 K, better than guessing their median and 75% in order). So did an earlier version, whose cases guided its changes. It ran at its own doses, on flat faces, and is fitted to no case, but wasn't built blind to any. Growth counted, self-limited or not, at any temperature that the paper tried, unless one foreign solid stayed favoured. The figures are rev-vdW-DF2's. Its new cases are too few for a pass. Of 6 processes that grew the metal, it grew it in 3, but all of those are just old cases with one more dose. In 6 that grew an oxide or a nitride, it grew no metal, but nothing else either. For 7 precursors, its temperatures of decomposition were a mean 219 K from the published ones (42% of the absolute temperature; +162 K with its sign), or 120 K (23%; +40 K) if their carbon can become graphite, against 85 K for guessing their median. Many of the published ones are only upper bounds, and one is disputed. On the old cases, which are no test of the changes, it grew the metal in 19 of the 24 that did (RPBE in 4, and rev-vdW-DF2 in 2 if every adsorbate crowds every other), and wrongly in 3 of the 11 that didn't. It was off by 78 K (16%; +58 K) in 18 lowest reported temperatures of growth, against 47 K for guessing, and by 267 K (50%; +255 K) in 8 of decomposition, or 126 K (24%; +37 K) with graphite, against 86 K. Temperatures outside 50 to 650 °C count as those ends, and without graphite 9 of the 15 precursors didn't decompose below 650 °C. Most of the processes that grew the metal burn the ligands of Ru, Rh or Ir, and none confirms the model's growth from a chloride, or of a silicide or an aluminide. The model also missed our pass mark on published processes for Co, Cu, Ni, Pt, W and four nitrides, with no silicide or aluminide among them. They were listed beforehand, but the model was then changed after runs on closely related cycles, and a few weren't calculated. In rev-vdW-DF2 it grew the metal in 13 of 15 that did (7 if every adsorbate crowds every other, and 4 in RPBE), though two of those were only a Cu precursor's own decomposition. The count stayed at 13 until more of nitrogen's steps were added, which made it 14, but that came after these results had been seen, so the gain is no test. It grew the metal in just 2 of 12 more that had been set aside as poorer tests. It grew a conducting nitride in 2 of 10 that did, and only from 450 °C. Of 28 that gave an oxide, another nitride or nothing, it wrongly grew the conductor in 11 (4 with that crowding), and nothing in 14. With O₂ or O₃ as the only co-reactant, all 12 processes of Co, Cu, Ni and W really gave oxides, but it gave the metal in 7. It was off by a mean 122 K (23% of the absolute temperature; +89 K with its sign) in 11 lowest reported temperatures of growth, most of all on the nitrides, against 79 K for guessing their median. In 11 temperatures of decomposition, many only bounds and none on Cu or Ni, it was off by 264 K (51%; +264 K), or 135 K (26%; +84 K) with graphite, against 66 K. Those figures count as 650 °C the 2 that didn't grow below that, and the 7 that didn't decompose (1 with graphite)."], "members": [{"member": "W((CH3)3CN)2(N(CH3)2)2", "note": "The precursor's carbon has no sink in the model's main runs, so any that stays shuts the face, and limits the growth by assumption. A lack of deposition by the precursor alone, or a window's upper end, is therefore no sign that it's stable. In the other limit, if its carbon can also become graphite with no barrier, which may be too easy, the precursor alone first goes on depositing at 450 °C in rev-vdW-DF2. Only bare C atoms and chains become graphite, so any other fragments can jam the face, and delay that by over 100 K.", "rev-vdW-DF2": 0.0, "r²SCAN+rVV10": 0.0, "optB88-vdW": 0.0, "RPBE": 0.0}, {"member": "W(C6H6)2", "note": "The precursor's carbon has no sink in the model's main runs, so any that stays shuts the face, and limits the growth by assumption. A lack of deposition by the precursor alone, or a window's upper end, is therefore no sign that it's stable. In the other limit, if its carbon can also become graphite with no barrier, which may be too easy, the precursor alone first goes on depositing at 200 °C in rev-vdW-DF2. Only bare C atoms and chains become graphite, so any other fragments can jam the face, and delay that by over 100 K. Near or below the simulated amounts of O*, DFT's layers rebuild the face or react, so their saturation is unsure, and a real face may go on reacting.", "rev-vdW-DF2": 0.0, "r²SCAN+rVV10": 0.0, "optB88-vdW": 0.0, "RPBE": 0.0}, {"member": "W(CH3)6", "note": "The precursor's carbon has no sink in the model's main runs, so any that stays shuts the face, and limits the growth by assumption. A lack of deposition by the precursor alone, or a window's upper end, is therefore no sign that it's stable. In the other limit, if its carbon can also become graphite with no barrier, which may be too easy, the precursor alone first goes on depositing at 100 °C in rev-vdW-DF2. Only bare C atoms and chains become graphite, so any other fragments can jam the face, and delay that by over 100 K.", "rev-vdW-DF2": 0.0, "r²SCAN+rVV10": 0.0, "optB88-vdW": 0.0, "RPBE": 0.0}, {"member": "W(CO)6", "note": "The precursor's carbon has no sink in the model's main runs, so any that stays shuts the face, and limits the growth by assumption. A lack of deposition by the precursor alone, or a window's upper end, is therefore no sign that it's stable. In the other limit, if its carbon can also become graphite with no barrier, which may be too easy, the precursor alone still stops up to 650 °C in rev-vdW-DF2. Other residues, or fragments that don't reach bare C, can still shut the face, so that is no sign of stability either. Near or below the simulated amounts of O*, DFT's layers rebuild the face or react, so their saturation is unsure, and a real face may go on reacting.", "rev-vdW-DF2": 0.0, "r²SCAN+rVV10": 0.0, "optB88-vdW": 0.0, "RPBE": 0.0}, {"member": "WBr5", "note": "WBr4 (which is assumed to be as volatile as WCl4) leaves as fast as its vapour pressure in the model allows at 150 °C in rev-vdW-DF2; 200 °C in optB88-vdW. That rate is an upper bound, and the pressure can be several powers of ten off, so any etching, onset or end of growth there is unsure. Up to 400 °C the film is etched as WBr4 (which is assumed to be as volatile as WCl4) in only some functionals (375 to 400 °C in RPBE), so that may be their error.", "rev-vdW-DF2": 0.0, "r²SCAN+rVV10": 0.0, "optB88-vdW": 0.0, "RPBE": 0.0}, {"member": "WCl5", "note": "WCl4 leaves as fast as its vapour pressure in the model allows at 125 °C in rev-vdW-DF2; 75 °C in r²SCAN+rVV10; 150 °C in optB88-vdW. That rate is an upper bound, and the pressure can be several powers of ten off, so any etching, onset or end of growth there is unsure. Up to 400 °C the film is etched as WCl4 in only some functionals (375 to 400 °C in RPBE), so that may be their error.", "rev-vdW-DF2": 0.0, "r²SCAN+rVV10": 0.0, "optB88-vdW": 0.0, "RPBE": 0.0}, {"member": "WCl6", "note": "WCl5 leaves as fast as its vapour pressure in the model allows at 50 °C in optB88-vdW. That rate is an upper bound, and the pressure can be several powers of ten off, so any etching, onset or end of growth there is unsure. Up to 400 °C the film is etched as WCl4 in only some functionals (400 °C in RPBE), so that may be their error.", "rev-vdW-DF2": 0.0, "r²SCAN+rVV10": 0.0, "optB88-vdW": 0.0, "RPBE": 0.0}, {"member": "WF6", "rev-vdW-DF2": 0.0, "r²SCAN+rVV10": 0.0, "optB88-vdW": 0.0, "RPBE": 0.0}, {"member": "WH2Cp2", "note": "As the precursor lands, a ligand already lets go of much of its hold on the metal, so its binding includes that, and its first barriers aren't those of the whole molecule. Whether a search finds such a form is partly chance, and can make similar precursors' binding differ by over 2 eV. The precursor's carbon has no sink in the model's main runs, so any that stays shuts the face, and limits the growth by assumption. A lack of deposition by the precursor alone, or a window's upper end, is therefore no sign that it's stable. In the other limit, if its carbon can also become graphite with no barrier, which may be too easy, the precursor alone first goes on depositing at 150 °C in rev-vdW-DF2. Only bare C atoms and chains become graphite, so any other fragments can jam the face, and delay that by over 100 K.", "rev-vdW-DF2": 0.0, "r²SCAN+rVV10": 0.0, "optB88-vdW": 0.0, "RPBE": 0.0}, {"member": "WO2Cl2", "note": "In rev-vdW-DF2 WO2Cl2's dose is over 10,000 times its vapour pressure at 50 °C, so it would probably just condense there. The model doesn't let it, so any growth there may be false. Near or below the simulated amounts of O*, DFT's layers rebuild the face or react, so their saturation is unsure, and a real face may go on reacting.", "rev-vdW-DF2": 0.0, "r²SCAN+rVV10": 0.0, "optB88-vdW": 0.0, "RPBE": 0.0}, {"member": "WOCl4", "note": "WCl4 leaves as fast as its vapour pressure in the model allows at 75 °C in r²SCAN+rVV10. That rate is an upper bound, and the pressure can be several powers of ten off, so any etching, onset or end of growth there is unsure. Up to 400 °C the film is etched as WOCl3 in only some functionals (400 °C in RPBE), so that may be their error.", "rev-vdW-DF2": 0.0, "r²SCAN+rVV10": 0.0, "optB88-vdW": 0.0, "RPBE": 0.0}, {"member": "WOF4", "note": "WO2F2 leaves as fast as its vapour pressure in the model allows at 200 to 250 °C in r²SCAN+rVV10; 175 to 200 °C in optB88-vdW. That rate is an upper bound, and the pressure can be several powers of ten off, so any etching, onset or end of growth there is unsure. Near or below the simulated amounts of O*, DFT's layers rebuild the face or react, so their saturation is unsure, and a real face may go on reacting.", "rev-vdW-DF2": 0.0, "r²SCAN+rVV10": 0.0, "optB88-vdW": 0.0, "RPBE": 0.0}], "agreement": {"margin": 25.0, "all methods but RPBE": {"on_each_member's_sign": {"agree": 0, "disagree": 0, "too_close_to_tell": 12}, "on_each_pair's_order": {"agree": 0, "disagree": 0, "too_close_to_tell": 66}}, "all methods": {"on_each_member's_sign": {"agree": 0, "disagree": 0, "too_close_to_tell": 12}, "on_each_pair's_order": {"agree": 0, "disagree": 0, "too_close_to_tell": 66}}, "r²SCAN+rVV10 against rev-vdW-DF2": {"on_each_member's_sign": {"agree": 0, "disagree": 0, "too_close_to_tell": 12}, "on_each_pair's_order": {"agree": 0, "disagree": 0, "too_close_to_tell": 66}, "mean_difference": 0.0, "mean_absolute_difference_as_percent_of_the_mean_size": null, "mean_absolute_difference_in_changes_between_members_as_percent_of_their_mean_size": null}, "optB88-vdW against rev-vdW-DF2": {"on_each_member's_sign": {"agree": 0, "disagree": 0, "too_close_to_tell": 12}, "on_each_pair's_order": {"agree": 0, "disagree": 0, "too_close_to_tell": 66}, "mean_difference": 0.0, "mean_absolute_difference_as_percent_of_the_mean_size": null, "mean_absolute_difference_in_changes_between_members_as_percent_of_their_mean_size": null}, "RPBE against rev-vdW-DF2": {"on_each_member's_sign": {"agree": 0, "disagree": 0, "too_close_to_tell": 12}, "on_each_pair's_order": {"agree": 0, "disagree": 0, "too_close_to_tell": 66}, "mean_difference": 0.0, "mean_absolute_difference_as_percent_of_the_mean_size": null, "mean_absolute_difference_in_changes_between_members_as_percent_of_their_mean_size": null}}}]}